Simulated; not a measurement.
{"property": "binding of a point defect to a dislocation", "host": "Ir", "host_structure": "fcc", "dislocation": "1/2⟨110⟩ 60° dislocation", "burgers_vector": "1/2⟨110⟩, 2.71 Å long", "line": "⟨110⟩", "glide_plane": "{111}", "defect": "V in place of Ir", "series": ["Substitutes for Ir, and its vacancy, at the 1/2⟨110⟩ 60° dislocation in Ir, by defect", "V in place of Ir at the dislocations of Ir, by dislocation", "Substitutional V at the 1/2⟨110⟩ 60° dislocation in fcc elements, by host"], "definition": "The defect's energy in the perfect crystal less that at its best place found at the core, each over the same cell without it, so that a positive value means attraction. The defect is defined by the atoms added and removed, and may take any shape.", "cell": "A periodic cell of 630 atoms, 8.1 Å long along the line, has two straight dislocations of opposite sign. Each lies 24 Å from the nearest other, and the cell was strained to cancel its mean normal stresses across the line, which leaves shear stresses of up to 2.5 GPa. Like dislocations repeat every 41 Å on a glide plane, which makes a split or spread core narrower than a lone one. One dislocation takes the defect.", "method": "Plane-wave PAW DFT in our DFT code, at 0 K, with no vibrations or spin–orbit coupling. Every run has a cutoff of 330 eV (the middle of its fade, and below the program's default for many elements), with our DFT code's larger frozen core for Ir, and Gaussian smearing of 0.25 eV. PBEsol relaxed the structures, at its own lattice. The values in r²SCAN and RPBE are single points on those, scaled to each one's own volume. Each supercell's energy follows our DFT code's search for lower electronic states, magnetic ones included. The reference is a perfect supercell of 243 atoms with the same length along the line. Forces are under 0.02 eV/Å, with the atoms over 11 Å across the line from the defect held, on a 1×1×2 k-mesh that is shifted by a quarter step. Half-shifted meshes of 2×2×8 and 3×3×8 in the two cells, run from the same moments with no new search, change PBEsol's binding by +0.02 eV, which is added to each method's value. They also decide between places within 0.08 eV.", "search": "At the core the learned potential PET-OMat made 42 relaxations, from unlike sites and from random leaps. DFT relaxed 6 structures: the lowest of those and some sites picked for their strain or bonding. The perfect crystal was searched likewise, with 1 in DFT.", "known_errors": "This kind of calculation narrowly missed its check against measurements. r²SCAN gave 9 of 13 bindings within a factor of 1.5 (median error 18%), while H in Al, N in Fe, O in Ta and Ag in Al were 36 to 70% too weak. Differences between like cases had 13 of 16 signs right, but a median error of 53%, where 50% was allowed. That covers only the hosts Al, Fe, Ni, Cu, Ag, Ta and W. In a test with embedded-atom potentials, this cell bound a vacancy 15% more strongly in Al and 26% more strongly in Cu than a cell over twice as wide. In 5 DFT repeats, a line at least half as long again changed the binding by 0.015 eV (3%) on average. In 11 random cases, a search twice as wide and from another seed changed none by over 0.03 eV (3%). On nine bindings in Al, Cu, Mo and W, eight of them in smaller cells, r²SCAN in VASP differed by 0.012 eV (2%) on average, and by at most 0.035 eV (9%). On 27 in Al, Nb and Ta it differed by 0.029 eV (4%) on average, and most for Fe, whose moments differed too: by 0.12 eV (14%) in Ta, and by 0.23 eV in Nb, where our DFT code found no binding. In 58 tests of r²SCAN, PBEsol and RPBE on small cells, these settings gave forces within 0.5% of those at 600 eV with the default cores.", "binding_energy_eV": {"PBEsol": 0.24, "r²SCAN": 0.25, "RPBE": 0.21}, "agreement": "All find attraction. They span 0.04 eV, or 17% of their mean size.", "by_place": {"about": "PBEsol's binding at each unlike place that it relaxed, on the relaxations' mesh, plus the finer meshes' change of the best place's binding. So the other rows can be 0.1 eV off.", "columns": ["x from the core's middle (Å)", "y", "the clean site's volume (% over the crystal's)", "nearest atoms", "binding (eV)"], "rows": [[1.0, -0.9, -1.4, "12 Ir at 2.55–2.80 Å", 0.24], [1.8, -3.1, -2.5, "12 Ir at 2.57–2.73 Å", 0.24], [-2.7, -3.2, -3.2, "12 Ir at 2.58–2.73 Å", 0.22], [-3.3, 1.3, 8.2, "12 Ir at 2.58–2.98 Å", 0.06], [0.3, -12.1, -0.2, "12 Ir at 2.66–2.69 Å", 0.04, "between the dislocations"], [-3.5, -1.0, -2.1, "11 Ir at 2.54–2.73 Å", 0.01]]}, "structures_in_PBEsol": {"about": "Of the main states. Atoms are given in Å from the guest, with z along the line, and at the core y normal to {111}. The crystal's nearest neighbours are 2.71 Å apart. A Löwdin charge depends on its basis, and suits only a comparison of the two places.", "clean_core": {"atoms_unlike_the_crystal's_by_common_neighbour_analysis_in_2.71_ang_of_line": {"hcp": 7, "other": 3}}, "at_the_core": {"ang_from_the_core's_middle": 1.3, "side": "the extra half-plane's (compressed)", "clean_site's_Voronoi_volume_percent_over_the_crystal's": -1.4, "nearest_atoms": "12 Ir at 2.55–2.80 Å", "ang_off_its_site": 0.06, "host_atoms_that_moved_over_0.3_bonds": 0, "Lowdin_charge_e": 0.28, "moment_added_to_the_cell_muB": 0.0, "atoms": ["V 0.00 0.00 0.00", "Ir 2.24 -0.04 1.22", "Ir 0.70 2.16 -1.17", "Ir -2.20 -0.10 -1.30", "Ir -2.21 -0.11 1.37", "Ir 0.01 -0.08 2.65", "Ir 2.25 -0.04 -1.44", "Ir 0.00 -0.03 -2.68", "Ir 0.79 -2.26 1.21", "Ir -1.44 -2.30 -0.07", "Ir 0.70 2.17 1.54", "Ir -1.76 2.15 0.16", "Ir 0.79 -2.25 -1.47", "Ir -1.78 2.17 -2.55", "Ir -1.45 -2.32 2.63", "Ir 3.06 -2.26 -0.20", "Ir 3.16 2.25 0.29", "Ir -1.45 -2.31 -2.78", "Ir -1.76 2.17 2.86"]}, "in_the_perfect_crystal": {"nearest_atoms": "12 Ir at 2.66–2.68 Å", "ang_off_its_site": 0.0, "host_atoms_that_moved_over_0.3_bonds": 0, "Lowdin_charge_e": 0.3, "moment_added_to_the_cell_muB": 0.0, "atoms": ["V 0.00 0.00 0.00", "Ir 0.00 0.00 -2.66", "Ir 0.00 0.00 2.66", "Ir -1.54 -2.18 0.00", "Ir 1.55 2.19 0.00", "Ir 0.78 -2.19 -1.34", "Ir -2.32 0.00 -1.34", "Ir -0.77 2.19 1.34", "Ir 2.32 0.00 1.34", "Ir -2.32 0.00 1.34", "Ir 0.77 -2.19 1.34", "Ir -0.77 2.19 -1.34", "Ir 2.32 0.00 -1.34", "Ir -1.56 -2.20 -2.71", "Ir 1.56 2.21 2.71", "Ir -1.56 -2.20 2.71", "Ir 1.56 2.20 -2.71", "Ir -3.12 2.21 0.00", "Ir 3.12 -2.21 0.00"]}}, "run_times": ["PBEsol relaxation of the host alone in the dipole's cell, with a search for lower electronic states, in our DFT code (630 atoms): 256 s on one H200.", "a search of a defect's sites and shapes, with the learned potential PET-OMat, 2 runs (243 to 630 atoms): 67 to 181 s each on 16 vCPUs (AMD EPYC).", "PBEsol relaxation of the defect in the dipole's cell, with a search for lower electronic states, in our DFT code, 6 runs (630 atoms): 187 to 230 s each on one H100.", "PBEsol single point of the host alone in the dipole's cell, on a finer mesh, in our DFT code, 2 runs (630 atoms): 245 to 369 s each on one H200.", "PBEsol single point of the defect in the dipole's cell, on a finer mesh, in our DFT code, which lacked memory, which ended unfinished, 2 runs: 551 to 700 s each on 32 vCPUs (AMD EPYC).", "PBEsol single point of the defect in the dipole's cell, on a finer mesh, in our DFT code, 4 runs (630 atoms): 349 to 930 s each on one H100.", "r²SCAN single point of the defect in the dipole's cell, with a search for lower electronic states, in our DFT code (630 atoms): 304 s on one H100.", "r²SCAN single point of the host alone in the dipole's cell, with a search for lower electronic states, in our DFT code (630 atoms): 294 s on one H200.", "RPBE single point of the defect in the dipole's cell, with a search for lower electronic states, in our DFT code (630 atoms): 203 s on one H100.", "RPBE single point of the host alone in the dipole's cell, with a search for lower electronic states, in our DFT code (630 atoms): 198 s on one H200.", "PBEsol relaxation of the host alone in the perfect supercell, with a search for lower electronic states, in our DFT code (243 atoms): 751 s on 16 vCPUs (AMD EPYC).", "PBEsol relaxation of the defect in the perfect supercell, with a search for lower electronic states, in our DFT code (243 atoms): 1,325 s on 16 vCPUs (AMD EPYC).", "PBEsol single point of the host alone in the perfect supercell, on a finer mesh, in our DFT code (243 atoms): 41 s on one H200.", "PBEsol single point of the defect in the perfect supercell, on a finer mesh, in our DFT code (243 atoms): 42 s on one H100.", "r²SCAN single point of the defect in the perfect supercell, with a search for lower electronic states, in our DFT code (243 atoms): 1,852 s on 16 vCPUs (AMD EPYC).", "r²SCAN single point of the host alone in the perfect supercell, with a search for lower electronic states, in our DFT code (243 atoms): 1,219 s on 16 vCPUs (AMD EPYC).", "RPBE single point of the defect in the perfect supercell, with a search for lower electronic states, in our DFT code (243 atoms): 1,052 s on 16 vCPUs (AMD EPYC).", "RPBE single point of the host alone in the perfect supercell, with a search for lower electronic states, in our DFT code (243 atoms): 890 s on 16 vCPUs (AMD EPYC)."]}